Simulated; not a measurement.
{"formula": "HfVS4", "space_group": "C2/m", "property": "magnetic ground state among collinear orders", "method": {"name": "r²SCAN+rVV10", "program": "dft", "known_error": "On metals of V to Ni other than oxides and halides in our tests, it told rightly whether a magnet has a net moment or is an antiferromagnet in 82 of 96, made strong magnets' net moments 14% too large on average, and gave moments to 13 of 22 that have no magnetic order. Its competing phases and elements may have used any of our builds. Put on one zero, their energies agreed within 0.13 meV per atom in nine of ten, but about one magnetic run in fifty ended in another state."}, "notes": ["The moments are spins alone, and a site's is that within a sphere whose radius is about 0.4 of its atom's shortest bond.", "A label such as S1 counts that element's sites, in the structure's order.", "The values with spin–orbit coupling rest on a further run, with no atom moved and the spins started along c. All the others leave it out.", "The polarisation is averaged over about 0.1 eV.", "Moments that are too large can reverse the polarisation's sign, as they do in iron.", "In our tests, without rVV10, r²SCAN made most magnetic metals' net moments too large, a few by over half. A weak moment can be several times too large, and even a large one may not be real.", "Without a U, r²SCAN+rVV10 can turn an insulating sulfide or selenide with moments into a metal, as r²SCAN did GaV₄S₈ in our tests, though most such metals had no gap in HSE06 either."], "caution": "Some of these results are doubtful; see the notes after them.", "structure": {"cell": {"a": 13.039, "b": 3.469, "c": 5.994, "beta": 117.12}, "sites": [["Hf", "2a", 0, 0, 0], ["V", "2d", 0, 0.5, 0.5], ["S", "4i", 0.1206, 0, 0.7704], ["S", "4i", 0.3744, 0, 0.6965]], "relaxed_in": "r²SCAN+rVV10", "starting_structure": "a guess, made by putting other elements into a known structure and scaling its cell"}, "values": {"magnetic_order": "ferromagnetic", "kind_of_order_is_decided_in_this_method": false, "net_moment_μB_per_formula_unit": 1.0, "magnetisation_T": 0.097, "site_moments_μB": {"V": 1.14, "S1": -0.09, "S2": -0.06}, "spin_polarisation_at_fermi_level_percent": 97, "with_spin_orbit": {"sizes_of_spin_moments_μB": {"V": 1.15}, "net_spin_moment_μB_per_formula_unit": 1.01}, "without_it_on_the_same_k_points": {"sizes_of_spin_moments_μB": {"V": 1.15}, "net_spin_moment_μB_per_formula_unit": 1.0}, "list_of_orders": [{"order": "parallel spins", "energy_meV_per_magnetic_atom": 0}, {"order": "spins opposed in none of the V–V pairs at 3.47 Å, none at 6.00 Å and all at 6.75 Å", "energy_meV_per_magnetic_atom": 4.5}, {"order": "spins opposed in none of the V–V pairs at 3.47 Å, half at 6.00 Å and none at 6.75 Å", "energy_meV_per_magnetic_atom": 56}, {"order": "spins opposed in all of the V–V pairs at 3.47 Å, all at 6.00 Å and half at 6.75 Å", "energy_meV_per_magnetic_atom": 57}]}, "ground_state": {"method": "r²SCAN+rVV10", "program": "dft", "energy_above_hull_meV_per_atom": 86}, "notes_on_the_results": {"notes": ["By their coarse meshes of k-points, the list's energies can be several meV off.", "The magnetic order is undecided, since the lowest states are too close to rank with confidence. One of them has opposed spins and no net moment, and the values are for another.", "This is the lowest state found from 13 collinear starts. The list's distances and energies, per V, are from rougher runs with fewer k-points, on the structure relaxed from parallel spins. With the two compared states relaxed and with the full k-points, the best other state lies 2.7 meV per V higher. The list leaves out further states, from +59 up.", "The minority spin has a gap of 0.67 eV, with the Fermi level within 0.05 eV of its lower edge."]}}